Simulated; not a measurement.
{"material": "Fm-3m CdO(100) on Fm-3m SrSe(100)", "family": "junctions of semiconductors and insulators", "design": {"substrate": "SrSe", "film": "CdO", "fit": 1}, "method": "One abrupt interface between two stoichiometric slabs in vacuum, at 0 K, with the film strained to the substrate. Indices are on the axes of each space group's standard setting. Each crystal was relaxed beforehand in r²SCAN+rVV10 in VASP. The learned potential PET-MAD ranked its faces and endings, and with D3 chose the arrangement, and but for magnetic metals and some other magnets set the film's thinning and inner displacements and each slab's far face, which DFT holds as they are. r²SCAN+rVV10 in our DFT code (PAW, 480 eV, dipole correction) relaxed up to 6 Å on each side of the interface, and the same atoms of each slab alone, for up to three pairs of endings. The values are those of the pair with the highest work of separation less the cost of its two cuts, which is the potential's less what the bare slabs gain in DFT. Band edges are those of the unstrained bulk crystals in HSE06, plus any spin–orbit shift from r²SCAN in VASP, lined up by the atoms' potentials in each slab's middle, and followed to the interface along any field there.", "check_against_measurements": {"summary": "The valence offsets were compared with published measurements on 103 pairs, whatever face was measured, and the conduction offsets on 40, many of them derived from measured gaps. They were 0.91 and 0.93 eV off (root mean square). Half of the valence offsets were within 0.38 eV, but 19 missed by over 1 eV, and the worst by 3.9 eV. Sorted afterwards, those with a face that is said to be made neutral by a partly filled plane, or with a warning of a field, did no better than predicting no change, and those with a gap of over 6 eV were about 1.2 eV off. The work and the dipole are unchecked. About a fifth of the library was added after this comparison: most of its magnets, ordered alloys and semimetals, every crystal of over 24 atoms, and those with Pr, Nd or a noble gas.", "properties": {"valence offset": {"bar": "missed, with a mean error in a change of 0.92 eV, against a bar of 0.35 and 1.76 for predicting no change", "least_change_taken_as_resolved": "0.95 eV"}, "conduction offset": {"bar": "missed, with a mean error in a change of 0.70 eV, against a bar of 0.35 and 1.42 for predicting no change", "least_change_taken_as_resolved": "0.95 eV"}}}, "known_limit": "Our DFT code often warns that a k-mesh, which is shifted off Γ, lacks the crystal's symmetry. For 107 bulk crystals with that warning, the HSE06 gaps were within 0.1 eV of VASP's. Its effect on the slabs is untested.", "warnings": ["Nothing tests how far the two crystals would react in time, or whether this interface could be grown. Other faces, endings or oxygen contents can give very different values."], "caution": "Some of these results are doubtful; see the notes after them.", "substrate": {"formula": "SrSe", "space_group": "Fm-3m", "lattice_lengths_A": [6.251, 6.251, 6.251], "face": "(100)", "cells_in_the_ending": 1, "outer_planes_before_relaxing": "SrSe, SrSe at 3.1 Å", "on_the_relaxed_bare_face": "each element's outermost atom lies at a depth of 0.0 Å for Se and 0.1 Å for Sr", "hse06_gap_eV": 2.94, "r2scan_rvv10_gap_without_spin_orbit_coupling_eV": 2.6, "spin_orbit_coupling_included": true, "bare_ionisation_energy_eV": 4.92, "bare_electron_affinity_eV": 1.98}, "film": {"formula": "CdO", "space_group": "Fm-3m", "lattice_lengths_A": [4.706, 4.706, 4.706], "face": "(100)", "cells_in_the_ending": 1, "outer_planes_before_relaxing": "CdO, CdO at 2.4 Å", "on_the_relaxed_bare_face": "each element's outermost atom lies at a depth of 0.0 Å for O and 0.0 Å for Cd", "note": "The lattice lengths are the unstrained crystal's, and the bare levels the strained film's.", "hse06_gap_eV": 0.88, "r2scan_rvv10_gap_without_spin_orbit_coupling_eV": 0.06, "spin_orbit_coupling_included": true, "bare_ionisation_energy_eV": 5.72, "bare_electron_affinity_eV": 4.84}, "fit": "9 cells of CdO(100) on 5 of SrSe(100), with [01-1] along [01-3], in 97.7 Å² and 240 atoms; the film is strained by −1.0% and −1.0% in the plane and +1.3% along its normal", "values": {"valence_offset_eV": -0.89, "conduction_offset_eV": -2.96, "work_of_separation_J_per_m2": 0.71, "shortest_distance_across_A": 2.64, "interface_dipole_eV": -0.1, "alignment": "a broken gap (type III), with the lower conduction edge in CdO and the higher valence edge in SrSe"}, "standard_errors": {"valence_offset_eV": 0.2, "conduction_offset_eV": 0.2, "interface_dipole_eV": 0.2}, "definitions": {"valence_offset_eV": "The film's valence edge less the substrate's.", "conduction_offset_eV": "The film's conduction edge less the substrate's.", "work_of_separation_J_per_m2": "The energy to part the interface into two relaxed slabs, with the film still strained.", "shortest_distance_across_A": "The shortest distance between an atom of the substrate and one of the film.", "interface_dipole_eV": "How far joining raises the film's levels against the substrate's, from where a common vacuum level puts them.", "standard_errors": "Rough allowances for tied endings, a field in a slab, charge in r²SCAN's bands or a semimetal's gap on the k-mesh. They aren't statistical, and leave out the method's own error."}, "search": ["the learned potential PET-MAD, with D3's dispersion, relaxed 32 placings, and has a work of separation of 0.73 J/m² for this one", "SrSe ends, before relaxing and in one cell of its face, in SrSe, SrSe at 3.1 Å", "CdO ends, before relaxing and in one cell of its face, in CdO, CdO at 2.4 Å"], "other_endings": [], "bonding": "shortest distance across 2.64 Å (O–Sr, the film's atom first); contacts within 1.17 times their covalent radii and 0.7 Å of both atoms' shortest: O–Sr 4.1 per nm² at 2.64–2.65 Å, Cd–Se 4.1 per nm² at 2.92–2.93 Å, Cd–Sr 2.0 per nm² at 3.26–3.34 Å", "structure": {"cell_A": [[4.42, 8.84, 0.0], [-8.84, 4.42, 0.0], [0.0, 0.0, 53.76]], "symbols": "Sr Se Sr Se Sr Se Sr Se Sr Se Sr Se Sr Se Sr Se Sr Se Sr Se Sr Se Sr Se Sr Se Sr Se Sr Se Sr Se Sr Se Sr Se Sr Se Sr Se Sr Se Sr Se Sr Se Sr Se Sr Se Sr Se Sr Se Sr Se Sr Se Sr Se Cd O Cd O Cd O Cd O Cd O Cd O Cd O Cd O Cd O Cd O Cd O Cd O Cd O Cd O Cd O Cd O Cd O Cd O Cd O Cd O Cd O Cd O Cd O Cd O Cd O Cd O Cd O Cd O Cd O Cd O Cd O Cd O Cd O Cd O Cd O Cd O Cd O Cd O Cd O Cd O Cd O Cd O Cd O Cd O Cd O Cd O Cd O Cd O Cd O Cd O Cd O Cd O Cd O Cd O Cd O Cd O Cd O Cd O Cd O Cd O Cd O Cd O Cd O Cd O Cd O Cd O Cd O Cd O Cd O Cd O Cd O Cd O Cd O Cd O Cd O Cd O Cd O Cd O Cd O Cd O Cd O Cd O Cd O Cd O Cd O Cd O Cd O Cd O Cd O Cd O", "substrate_atoms": 60, "positions_from_the_learned_potential_A": [[-2.21, 6.63, 7.01], [-4.42, 4.42, 6.93], [-4.42, 4.43, 10.05], [-2.21, 6.63, 10.08], [-2.21, 6.63, 13.19], [-4.42, 4.42, 13.19], [-4.42, 4.42, 16.31], [-2.21, 6.63, 16.31], [-2.22, 6.64, 19.46], [-4.42, 4.42, 19.42], [-4.51, 4.5, 22.66], [-2.2, 6.58, 22.52], [-2.21, 11.05, 7.01], [-4.42, 8.84, 6.93], [-4.42, 8.85, 10.05], [-2.21, 11.05, 10.08], [-2.21, 11.05, 13.19], [-4.42, 8.84, 13.19], [-4.42, 8.84, 16.31], [-2.21, 11.05, 16.31], [-2.21, 11.05, 19.47], [-4.42, 8.84, 19.42], [-4.32, 8.77, 22.65], [-2.21, 11.05, 22.51], [-6.63, 6.63, 7.01], [0.0, 0.0, 6.93], [-8.84, 4.43, 10.05], [-6.63, 6.63, 10.08], [-6.63, 6.63, 13.19], [0.0, 0.0, 13.19], [0.0, 0.0, 16.31], [-6.63, 6.63, 16.31], [-6.61, 6.62, 19.46], [0.0, 0.0, 19.42], [4.35, 8.75, 22.65], [-6.64, 6.69, 22.52], [2.21, 6.63, 7.01], [0.0, 4.42, 6.93], [0.0, 4.43, 10.05], [2.21, 6.63, 10.08], [2.21, 6.63, 13.19], [0.0, 4.42, 13.19], [0.0, 4.42, 16.31], [2.21, 6.63, 16.31], [2.22, 6.65, 19.46], [0.0, 4.42, 19.38], [0.0, 4.42, 22.43], [2.16, 6.63, 22.52], [-2.21, 2.21, 7.01], [0.0, 8.84, 6.93], [0.0, 8.85, 10.05], [-2.21, 2.21, 10.08], [-2.21, 2.21, 13.19], [0.0, 8.84, 13.19], [0.0, 8.84, 16.31], [-2.21, 2.21, 16.31], [-2.22, 2.2, 19.46], [0.0, 8.84, 19.42], [0.08, 8.94, 22.66], [-2.16, 2.22, 22.52], [-3.67, 8.12, 46.82], [-5.88, 7.38, 46.83], [-5.88, 7.38, 44.48], [-3.67, 8.12, 44.47], [-3.67, 8.12, 42.12], [-5.88, 7.38, 42.12], [-5.88, 7.38, 39.73], [-3.67, 8.12, 39.73], [-3.67, 8.12, 37.35], [-5.88, 7.38, 37.35], [-5.88, 7.38, 34.97], [-3.67, 8.12, 34.97], [-3.67, 8.12, 32.58], [-5.88, 7.38, 32.58], [-5.88, 7.38, 30.2], [-3.67, 8.12, 30.2], [-3.71, 8.13, 27.83], [-5.84, 7.34, 27.75], [-5.94, 7.37, 25.36], [-3.83, 8.29, 25.14], [-2.2, 11.07, 46.82], [-4.41, 10.33, 46.83], [-4.41, 10.33, 44.48], [-2.2, 11.07, 44.47], [-2.2, 11.07, 42.12], [-4.41, 10.33, 42.12], [-4.41, 10.33, 39.73], [-2.2, 11.07, 39.73], [-2.2, 11.07, 37.35], [-4.41, 10.33, 37.35], [-4.41, 10.33, 34.97], [-2.2, 11.07, 34.97], [-2.2, 11.07, 32.58], [-4.41, 10.33, 32.58], [-4.41, 10.33, 30.2], [-2.2, 11.07, 30.2], [-2.2, 11.07, 27.92], [-4.44, 10.35, 27.84], [-4.43, 10.47, 25.53], [-2.2, 11.07, 25.7], [-5.14, 5.17, 46.82], [-7.36, 4.44, 46.83], [-7.35, 4.44, 44.48], [-5.14, 5.17, 44.47], [-5.15, 5.17, 42.12], [-7.36, 4.44, 42.12], [-7.36, 4.44, 39.73], [-5.15, 5.17, 39.73], [-5.15, 5.17, 37.35], [-7.36, 4.44, 37.35], [-7.36, 4.44, 34.97], [-5.15, 5.17, 34.97], [-5.15, 5.17, 32.58], [-7.36, 4.44, 32.58], [-7.36, 4.44, 30.2], [-5.15, 5.17, 30.2], [-5.11, 5.16, 27.83], [-7.34, 4.46, 27.84], [-7.21, 4.46, 25.53], [-4.99, 4.99, 25.13], [-0.72, 6.65, 46.82], [-2.94, 5.91, 46.83], [-2.93, 5.91, 44.48], [-0.72, 6.65, 44.47], [-0.73, 6.65, 42.12], [-2.94, 5.91, 42.12], [-2.94, 5.91, 39.73], [-0.73, 6.65, 39.73], [-0.73, 6.65, 37.35], [-2.94, 5.91, 37.35], [-2.94, 5.91, 34.97], [-0.73, 6.65, 34.97], [-0.73, 6.65, 32.58], [-2.94, 5.91, 32.58], [-2.94, 5.91, 30.2], [-0.73, 6.65, 30.2], [-0.72, 6.65, 27.86], [-2.98, 5.95, 27.75], [-2.88, 5.91, 25.36], [-0.73, 6.63, 25.56], [0.75, 9.59, 46.82], [-1.46, 8.86, 46.83], [-1.46, 8.86, 44.48], [0.75, 9.59, 44.47], [0.75, 9.59, 42.12], [-1.46, 8.86, 42.12], [-1.46, 8.86, 39.73], [0.75, 9.59, 39.73], [0.75, 9.59, 37.35], [-1.46, 8.86, 37.35], [-1.46, 8.86, 34.97], [0.75, 9.59, 34.97], [0.75, 9.59, 32.58], [-1.46, 8.86, 32.58], [-1.46, 8.86, 30.2], [0.75, 9.59, 30.2], [0.74, 9.56, 27.83], [-1.49, 8.83, 27.84], [-1.61, 8.83, 25.53], [0.57, 9.44, 25.14], [-2.2, 3.7, 46.82], [-4.41, 2.96, 46.83], [-4.41, 2.96, 44.48], [-2.2, 3.7, 44.47], [-2.2, 3.7, 42.12], [-4.41, 2.96, 42.12], [-4.41, 2.96, 39.73], [-2.2, 3.7, 39.73], [-2.2, 3.7, 37.35], [-4.41, 2.96, 37.35], [-4.41, 2.96, 34.97], [-2.2, 3.7, 34.97], [-2.2, 3.7, 32.58], [-4.41, 2.96, 32.58], [-4.41, 2.96, 30.2], [-2.2, 3.7, 30.2], [-2.21, 3.7, 27.86], [-4.38, 2.94, 27.84], [-4.38, 2.82, 25.53], [-2.17, 3.7, 25.56], [2.22, 5.17, 46.82], [0.01, 4.44, 46.83], [0.01, 4.44, 44.48], [2.22, 5.17, 44.47], [2.22, 5.17, 42.12], [0.01, 4.44, 42.12], [0.01, 4.44, 39.73], [2.22, 5.17, 39.73], [2.22, 5.17, 37.35], [0.01, 4.44, 37.35], [0.01, 4.44, 34.97], [2.22, 5.17, 34.97], [2.22, 5.17, 32.58], [0.01, 4.44, 32.58], [0.01, 4.44, 30.2], [2.22, 5.17, 30.2], [2.23, 5.17, 27.86], [0.01, 4.43, 27.93], [0.01, 4.44, 25.69], [2.19, 5.17, 25.57], [3.7, 8.12, 46.82], [1.48, 7.38, 46.83], [1.49, 7.38, 44.48], [3.7, 8.12, 44.47], [3.7, 8.12, 42.12], [1.48, 7.38, 42.12], [1.48, 7.38, 39.73], [3.7, 8.12, 39.73], [3.7, 8.12, 37.35], [1.48, 7.38, 37.35], [1.48, 7.38, 34.97], [3.7, 8.12, 34.97], [3.7, 8.12, 32.58], [1.48, 7.38, 32.58], [1.48, 7.38, 30.2], [3.7, 8.12, 30.2], [3.7, 8.15, 27.83], [1.52, 7.42, 27.75], [1.49, 7.33, 25.36], [3.86, 8.26, 25.14], [0.75, 2.23, 46.82], [-1.46, 1.49, 46.83], [-1.46, 1.49, 44.48], [0.75, 2.23, 44.47], [0.75, 2.23, 42.12], [-1.46, 1.49, 42.12], [-1.46, 1.49, 39.73], [0.75, 2.23, 39.73], [0.75, 2.23, 37.35], [-1.46, 1.49, 37.35], [-1.46, 1.49, 34.97], [0.75, 2.23, 34.97], [0.75, 2.23, 32.58], [-1.46, 1.49, 32.58], [-1.46, 1.49, 30.2], [0.75, 2.23, 30.2], [0.74, 2.22, 27.86], [-1.5, 1.45, 27.75], [-1.47, 1.54, 25.36], [0.75, 2.24, 25.57]], "relaxed_positions_A": [[-2.21, 6.63, 7.01], [-4.42, 4.42, 6.93], [-4.42, 4.43, 10.05], [-2.21, 6.63, 10.08], [-2.21, 6.63, 13.19], [-4.42, 4.42, 13.19], [-4.42, 4.42, 16.31], [-2.21, 6.63, 16.31], [-2.22, 6.64, 19.44], [-4.42, 4.42, 19.45], [-4.51, 4.5, 22.63], [-2.2, 6.58, 22.54], [-2.21, 11.05, 7.01], [-4.42, 8.84, 6.93], [-4.42, 8.85, 10.05], [-2.21, 11.05, 10.08], [-2.21, 11.05, 13.19], [-4.42, 8.84, 13.19], [-4.42, 8.84, 16.31], [-2.21, 11.05, 16.31], [-2.21, 11.05, 19.44], [-4.42, 8.84, 19.45], [-4.32, 8.77, 22.63], [-2.21, 11.05, 22.52], [-6.63, 6.63, 7.01], [0.0, 0.0, 6.93], [-8.84, 4.43, 10.05], [-6.63, 6.63, 10.08], [-6.63, 6.63, 13.19], [0.0, 0.0, 13.19], [0.0, 0.0, 16.31], [-6.63, 6.63, 16.31], [-6.62, 6.62, 19.44], [0.0, 0.0, 19.45], [4.35, 8.75, 22.63], [-6.64, 6.69, 22.54], [2.21, 6.63, 7.01], [0.0, 4.42, 6.93], [0.0, 4.43, 10.05], [2.21, 6.63, 10.08], [2.21, 6.63, 13.19], [0.0, 4.42, 13.19], [0.0, 4.42, 16.31], [2.21, 6.63, 16.31], [2.22, 6.64, 19.44], [0.0, 4.42, 19.4], [0.0, 4.42, 22.41], [2.16, 6.62, 22.54], [-2.21, 2.21, 7.01], [0.0, 8.84, 6.93], [0.0, 8.85, 10.05], [-2.21, 2.21, 10.08], [-2.21, 2.21, 13.19], [0.0, 8.84, 13.19], [0.0, 8.84, 16.31], [-2.21, 2.21, 16.31], [-2.22, 2.2, 19.44], [0.0, 8.84, 19.45], [0.07, 8.94, 22.63], [-2.15, 2.22, 22.54], [-3.67, 8.12, 46.8], [-5.89, 7.38, 46.8], [-5.88, 7.38, 44.45], [-3.67, 8.12, 44.44], [-3.67, 8.12, 42.09], [-5.88, 7.38, 42.09], [-5.88, 7.38, 39.71], [-3.67, 8.12, 39.71], [-3.67, 8.12, 37.32], [-5.88, 7.38, 37.32], [-5.88, 7.38, 34.94], [-3.67, 8.12, 34.94], [-3.67, 8.12, 32.56], [-5.88, 7.38, 32.56], [-5.88, 7.38, 30.17], [-3.67, 8.12, 30.17], [-3.71, 8.12, 27.78], [-5.85, 7.33, 27.74], [-5.96, 7.36, 25.32], [-3.81, 8.28, 25.17], [-2.2, 11.06, 46.8], [-4.41, 10.33, 46.8], [-4.41, 10.33, 44.45], [-2.2, 11.06, 44.44], [-2.2, 11.06, 42.09], [-4.41, 10.33, 42.09], [-4.41, 10.33, 39.71], [-2.2, 11.06, 39.71], [-2.2, 11.06, 37.32], [-4.41, 10.33, 37.32], [-4.41, 10.33, 34.94], [-2.2, 11.06, 34.94], [-2.2, 11.06, 32.56], [-4.41, 10.33, 32.56], [-4.41, 10.33, 30.17], [-2.2, 11.06, 30.17], [-2.2, 11.06, 27.91], [-4.44, 10.35, 27.83], [-4.43, 10.46, 25.52], [-2.2, 11.06, 25.7], [-5.15, 5.17, 46.8], [-7.36, 4.43, 46.8], [-7.36, 4.43, 44.45], [-5.15, 5.17, 44.44], [-5.15, 5.17, 42.09], [-7.36, 4.43, 42.09], [-7.36, 4.43, 39.71], [-5.15, 5.17, 39.71], [-5.15, 5.17, 37.32], [-7.36, 4.43, 37.32], [-7.36, 4.43, 34.94], [-5.15, 5.17, 34.94], [-5.15, 5.17, 32.56], [-7.36, 4.43, 32.56], [-7.36, 4.43, 30.17], [-5.15, 5.17, 30.17], [-5.11, 5.16, 27.78], [-7.33, 4.46, 27.83], [-7.23, 4.45, 25.52], [-5.01, 5.0, 25.17], [-0.73, 6.64, 46.8], [-2.94, 5.91, 46.8], [-2.94, 5.91, 44.45], [-0.73, 6.64, 44.44], [-0.73, 6.64, 42.09], [-2.94, 5.91, 42.09], [-2.94, 5.91, 39.71], [-0.73, 6.64, 39.71], [-0.73, 6.64, 37.32], [-2.94, 5.91, 37.32], [-2.94, 5.91, 34.94], [-0.73, 6.64, 34.94], [-0.73, 6.64, 32.56], [-2.94, 5.91, 32.56], [-2.94, 5.91, 30.17], [-0.73, 6.64, 30.17], [-0.72, 6.65, 27.84], [-2.97, 5.95, 27.74], [-2.87, 5.93, 25.31], [-0.7, 6.63, 25.56], [0.75, 9.59, 46.8], [-1.47, 8.85, 46.8], [-1.46, 8.85, 44.45], [0.75, 9.59, 44.44], [0.75, 9.59, 42.09], [-1.46, 8.85, 42.09], [-1.46, 8.85, 39.71], [0.75, 9.59, 39.71], [0.75, 9.59, 37.32], [-1.46, 8.85, 37.32], [-1.46, 8.85, 34.94], [0.75, 9.59, 34.94], [0.75, 9.59, 32.56], [-1.46, 8.85, 32.56], [-1.46, 8.85, 30.17], [0.75, 9.59, 30.17], [0.74, 9.55, 27.78], [-1.49, 8.83, 27.83], [-1.6, 8.83, 25.52], [0.58, 9.45, 25.17], [-2.2, 3.7, 46.8], [-4.41, 2.96, 46.8], [-4.41, 2.96, 44.45], [-2.2, 3.7, 44.44], [-2.2, 3.7, 42.09], [-4.41, 2.96, 42.09], [-4.41, 2.96, 39.71], [-2.2, 3.7, 39.71], [-2.2, 3.7, 37.32], [-4.41, 2.96, 37.32], [-4.41, 2.96, 34.94], [-2.2, 3.7, 34.94], [-2.2, 3.7, 32.56], [-4.41, 2.96, 32.56], [-4.41, 2.96, 30.17], [-2.2, 3.7, 30.17], [-2.21, 3.7, 27.84], [-4.38, 2.94, 27.83], [-4.39, 2.83, 25.52], [-2.18, 3.73, 25.56], [2.22, 5.17, 46.8], [0.01, 4.43, 46.8], [0.01, 4.43, 44.45], [2.22, 5.17, 44.44], [2.22, 5.17, 42.09], [0.01, 4.43, 42.09], [0.01, 4.43, 39.71], [2.22, 5.17, 39.71], [2.22, 5.17, 37.32], [0.01, 4.43, 37.32], [0.01, 4.43, 34.94], [2.22, 5.17, 34.94], [2.22, 5.17, 32.56], [0.01, 4.43, 32.56], [0.01, 4.43, 30.17], [2.22, 5.17, 30.17], [2.23, 5.16, 27.84], [0.01, 4.43, 27.92], [0.01, 4.43, 25.67], [2.2, 5.14, 25.56], [3.69, 8.12, 46.8], [1.48, 7.38, 46.8], [1.48, 7.38, 44.45], [3.69, 8.12, 44.44], [3.69, 8.12, 42.09], [1.48, 7.38, 42.09], [1.48, 7.38, 39.71], [3.69, 8.12, 39.71], [3.69, 8.12, 37.32], [1.48, 7.38, 37.32], [1.48, 7.38, 34.94], [3.69, 8.12, 34.94], [3.69, 8.12, 32.56], [1.48, 7.38, 32.56], [1.48, 7.38, 30.17], [3.69, 8.12, 30.17], [3.7, 8.15, 27.78], [1.53, 7.41, 27.74], [1.51, 7.31, 25.32], [3.86, 8.25, 25.17], [0.75, 2.22, 46.8], [-1.47, 1.49, 46.8], [-1.46, 1.49, 44.45], [0.75, 2.22, 44.44], [0.75, 2.22, 42.09], [-1.46, 1.49, 42.09], [-1.46, 1.49, 39.71], [0.75, 2.22, 39.71], [0.75, 2.22, 37.32], [-1.46, 1.49, 37.32], [-1.46, 1.49, 34.94], [0.75, 2.22, 34.94], [0.75, 2.22, 32.56], [-1.46, 1.49, 32.56], [-1.46, 1.49, 30.17], [0.75, 2.22, 30.17], [0.74, 2.21, 27.84], [-1.51, 1.45, 27.74], [-1.49, 1.56, 25.31], [0.72, 2.24, 25.56]], "largest_force_eV_per_A": 0.069}, "notes_on_the_results": {"warnings": ["r²SCAN all but closes CdO's gap, so its edges are less sure.", "In r²SCAN's narrower gaps the two crystals' bands overlap, so charge that passes between them may make the offsets too small."]}, "run_times": ["structure search with the learned potential PET-MAD and D3 (240 atoms): 307 s on 16 vCPUs (AMD EPYC).", "r²SCAN+rVV10 potentials and edges of a bulk crystal in our DFT code, 2 runs (2 atoms): 6 to 7 s each on 16 vCPUs (AMD EPYC, Intel Xeon).", "HSE06 band edges of a bulk crystal in our DFT code, 2 runs (2 atoms): 5 to 6 s each on 16 vCPUs (AMD EPYC).", "r²SCAN+rVV10 relaxation of a slab in our DFT code, 3 runs (60 to 240 atoms): 25 to 991 s each on 16 vCPUs (AMD EPYC, Intel Xeon).", "r²SCAN+rVV10 single point of a slab in our DFT code, 3 runs (60 to 240 atoms): 14 to 301 s each on 16 vCPUs (AMD EPYC, Intel Xeon)."]}